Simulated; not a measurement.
{"property": "ideal tensile strength", "host": "LiTaO3", "host_structure": "LiNbO3-type", "load": "tension along [1 0 -1 1]", "series": ["Ideal strengths of LiNbO3-type LiTaO3", "The ideal strength of LiNbO3-type crystals in tension along [1 0 -1 1]"], "definition": "The crystal is stretched along [1 0 -1 1], which is z, with its atoms and the other five stresses relaxed. The x axis is along [-1 2 -1 0]. The ideal strength is the first peak of the true stress against the engineering strain, along a path that keeps the cell's periodicity and the symmetry that the load leaves. It is an upper bound for a crystal with no defects, and real ones usually fail far below it.", "method": "r²SCAN, PBEsol and RPBE each relaxed the crystal and followed its own path, in VASP 6.6.1 (a patched build), in a cell of 10 atoms with 200 k-points and Gaussian smearing of 0.07 eV. All values are from plane waves to 600 eV and the PAW datasets Li_sv_GW, Ta_sv_GW and O_GW_new. Stresses were corrected for the basis's Pulay stress. An optimiser of ours relaxed whatever the load's symmetry leaves free, until what was left should change the stress by about 1% or 0.02 GPa, though a point, even the peak, can be some 6% high where the crystal is about to give way. The highest point was then nudged, within that symmetry, and relaxed again more tightly. A fall of under 2% or 0.03 GPa isn't counted as a peak. The peak is the highest calculated point, so its strain can be off by half a step, and its stress can be about 2% low. HSE06 is a single point at r²SCAN's peak, on 27 k-points. Its stress is the slope of its energy along that path, with r²SCAN's change to the finer mesh added, so it only estimates its own peak. The runs had no spin. r²SCAN's path was tested near its highest stress, and further back if it was unstable there. The test took the phonons by finite displacements (Phonopy), at the 2 wavevectors of a supercell of 20 atoms with 32 k-points, and long waves in every direction from the elastic constants under that stress. It misses instabilities at other wavevectors, and any that has healed by that strain. Wavevectors are in the conventional cell's reciprocal vectors. Gaps are those on the k-mesh. There is no spin–orbit coupling, zero-point motion or temperature.", "known_errors": "On the cases calculated so far, the main method missed its check against published measurements, most of them taken from abstracts or at second hand: the limit in tension should be at least the strength of the best whiskers, nanowires and sheets, and was 2.4 times that at the median of 31 axes. But it was over 10% below in 5, mostly fcc metals along [1 1 0], whose measurements are themselves doubtful. Over all, the order was right in 84% of the pairs whose measurements differ by over 30%. In a sample of cases, a finer k-mesh with less smearing moved most peaks by under 1%, but several metals' by up to 7%. Where a curve pauses, the mesh can also decide whether that pause counts as the first peak, and so change the value severalfold. Single points in a second code, our DFT code, on the same structures gave most peak stresses within 2%, and all over 1 GPa within 6%. Where PBEsol's peak was estimated in the same way as HSE06's, as a test, it missed that functional's own by 1% at the median, but by over 10% in a few cases.", "doubts": ["Some of these results are doubtful; see the notes after them."], "peak_stress_GPa": {"r2SCAN": 15.8, "PBEsol": 12.5, "RPBE": 9.46, "HSE06": 14.8}, "agreement": "The methods span 6.34 GPa, or 48% of their mean size.", "strain_at_the_peak_percent": {"r2SCAN": 18.9, "PBEsol": 7.9, "RPBE": 16.0}, "how_the_path_ends": {"r2SCAN, PBEsol and RPBE": "The stress passes through a smooth peak."}, "earlier_instability": "In r²SCAN the path becomes unstable at about 9.9% strain and 13.7 GPa, which is 87% of its highest stress, by a long elastic wave that runs along about (1, 0, 0) in x, y and z and moves the atoms along (0, 0, -1). Beyond that the crystal would leave this path. It may fail there, or turn into a less symmetric form that carries more, which wasn't followed.", "peak_stress_over_modulus_under_this_load_r2SCAN": 0.066, "unstrained_crystal": {"space_group": "R3c (161)", "conventional_cell_to_which_the_indices_refer": {"r2SCAN": {"a_ang": 5.136, "c_ang": 13.798, "gamma": 120.0}, "PBEsol": {"a_ang": 5.143, "c_ang": 13.776, "gamma": 120.0}, "RPBE": {"a_ang": 5.247, "c_ang": 14.043, "gamma": 120.0}}, "modulus_under_this_load_from_the_elastic_constants_r2SCAN_GPa": 238, "the_same_from_a_parabola_through_the_path's_first_three_points_r2SCAN_GPa": 237, "structure_r2SCAN": {"cell_ang": [[0.0, 0.0, 5.472], [2.568, 3.738, 3.062], [-2.568, 3.738, 3.062]], "atoms_ang": ["Li 0.000 2.089 3.240", "Li 0.000 5.827 9.038", "Ta 0.000 -0.031 -0.048", "Ta 0.000 3.707 5.750", "O -0.922 4.051 3.932", "O -0.642 1.773 5.400", "O 1.565 3.116 4.535", "O 0.642 5.511 5.726", "O 1.003 3.116 7.271", "O -1.646 4.051 6.668"]}}, "path_r2SCAN": {"columns": ["strain_percent", "stress_GPa", "energy_meV_per_atom", "volume_change_percent", "strain_along_x_percent", "strain_along_y_percent", "the_Li–O_bond_that_stretches_most_ang", "gap_eV"], "rows": ["0.0 | -0.01 | 0.0 | 0.0 | 0.0 | 0.0 | 2.034 | 4.34", "1.0 | 2.32 | 0.7 | 0.5 | -0.3 | -0.2 | 2.052 | 4.29", "2.5 | 5.66 | 4.6 | 1.3 | -0.7 | -0.5 | 2.087 | 4.25", "5.0 | 10.4 | 17.5 | 2.8 | -1.2 | -0.9 | 2.164 | 4.22", "7.5 | 13.4 | 36.7 | 4.7 | -1.5 | -1.2 | 2.328 | 4.26", "8.8 | 13.6 | 47.5 | 6.0 | -1.6 | -1.0 | 2.5 | 4.21", "10.0 | 13.7 | 58.5 | 7.2 | -1.7 | -0.9 | 2.652 | 4.18", "12.5 | 14.2 | 80.6 | 9.9 | -1.7 | -0.6 | 2.957 | 4.1", "15.0 | 15.0 | 103.9 | 12.3 | -1.7 | -0.6 | 3.23 | 4.12", "17.5 | 15.6 | 128.4 | 14.5 | -1.7 | -0.9 | 3.487 | 4.2", "18.9 | 15.8 | 142.7 | 15.7 | -1.6 | -1.1 | 3.622 | 4.28", "20.0 | 15.7 | 153.4 | 16.6 | -1.5 | -1.4 | 3.736 | 4.36", "21.2 | 15.4 | 165.7 | 17.6 | -1.4 | -1.7 | 3.851 | 4.47", "22.5 | 14.7 | 177.6 | 18.6 | -1.1 | -2.1 | 3.975 | 4.57"]}, "tests_of_stability_r2SCAN": {"columns": ["strain_percent", "lowest_phonon", "stiffness_of_the_softest_long_wave_GPa"], "rows": ["10.0 | 2.11 THz at q = (0.5, 0, -1) | -0.5", "12.5 | 2.32 THz at q = (0.5, 0, -1) | -1.1", "15.0 | 2.22 THz at q = (0.5, 0, -1) | -11.7", "17.5 | 2.05 THz at q = (0.5, 0, -1) | -22.3"]}, "path_PBEsol_strain_percent_and_stress_GPa": "0.0 0.01; 1.0 2.18; 2.5 5.35; 5.0 9.87; 6.2 11.4; 7.5 12.5; 7.9 12.5; 8.5 12.4; 10.0 12.2", "path_RPBE_strain_percent_and_stress_GPa": "0.0 -0.03; 1.0 1.76; 2.5 4.14; 5.0 6.9; 6.2 7.26; 7.5 7.2; 8.8 7.27; 10.0 7.62; 12.5 8.64; 13.1 8.88; 13.8 9.08; 15.0 9.3; 16.0 9.46; 17.5 9.24; 20.0 8.41", "at_the_highest_stress_r2SCAN": {"space_group": "Cc (9)", "stresses_xx_yy_zz_yz_xz_xy_GPa_tension_positive": [0.01, 0.01, 15.8, 0.0, 0.0, 0.0], "bonds_in_the_cell_with_their_lengths_unstrained_and_here_ang": ["2 Li–O: 2.03 to 3.62", "2 Ta–O: 2.07 to 2.42", "2 Ta–O: 2.07 to 2.39", "2 Li–O: 2.28 to 2.56", "2 Li–O: 2.03 to 2.18", "2 Ta–O: 1.92 to 1.99", "2 Li–O: 2.03 to 2.02", "2 Ta–O: 2.07 to 1.98", "4 Ta–O: 1.92 to 1.83", "2 Li–O: 2.28 to 2.05", "2 Li–O: 2.28 to 2.01"], "structure": {"cell_ang": [[0.0, 0.0, 6.508], [2.526, 3.697, 3.228], [-2.526, 3.697, 3.228]], "atoms_ang": ["Li -0.145 1.779 4.099", "Li 0.145 5.476 10.581", "Ta 0.003 -0.037 -0.001", "Ta -0.003 3.660 6.480", "O -1.241 4.062 4.473", "O -0.605 1.810 6.093", "O 1.182 3.263 4.405", "O 0.605 5.507 6.067", "O 1.344 3.263 7.659", "O -1.285 4.062 7.727"]}}, "gaps_there_on_HSE06's_mesh_eV": {"HSE06": 5.32, "r2SCAN": 4.28}, "notes_on_the_results": {"doubts": ["In RPBE the structure changes abruptly, or the stress dips, just past 6.2% strain and 7.26 GPa, so its highest stress may be another form's.", "The functionals peak at very different strains, so they may not fail in the same way."]}, "run_times": ["r²SCAN relaxation of the crystal, in VASP (10 atoms): 512 s on 32 vCPUs (AMD EPYC).", "r²SCAN relaxations along the path, in VASP, 3 runs (10 atoms): 658 to 1,484 s each on 32 vCPUs (AMD EPYC).", "HSE06 single point at the peak, in VASP (10 atoms): 953 s on 32 vCPUs (AMD EPYC).", "r²SCAN single point at the peak, in VASP (10 atoms): 33 s on 32 vCPUs (AMD EPYC).", "r²SCAN phonons and stiffness of the unstrained crystal, in VASP (20 atoms): 1,441 s on 32 vCPUs (AMD EPYC).", "r²SCAN phonons and stiffness of the strained crystal, in VASP, 4 runs (20 atoms): 2,332 to 4,131 s each on 32 vCPUs (AMD EPYC, Intel Xeon).", "PBEsol relaxation of the crystal, in VASP (10 atoms): 180 s on 32 vCPUs (AMD EPYC).", "PBEsol relaxations along the path, in VASP, 2 runs (10 atoms): 705 to 1,315 s each on 32 vCPUs (AMD EPYC).", "RPBE relaxation of the crystal, in VASP (10 atoms): 203 s on 32 vCPUs (AMD EPYC).", "RPBE relaxations along the path, in VASP, 3 runs (10 atoms): 290 to 1,449 s each on 32 vCPUs (AMD EPYC, Intel Xeon)."]}